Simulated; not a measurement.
{"reaction": "Al(CH3CH(CH3)O)(CH3)2 + cyclo[CH2SiH2CH2SiH2] → Al(CH2SiH2CH2SiH2OCH(CH3)2)(CH3)2", "site": "cyclo[CH2SiH2CH2SiH2] stands for a carbosilane ring of two Si. The surface is a low-k SiOCH.", "what": "Exchange, which opens the ring. It breaks Al–O and Si–C, and makes Al–C and Si–O.", "abbreviations": {"CH3CH(CH3)O": "isopropoxide"}, "about": "In area-selective deposition, unwanted growth often starts at a few sites or flaws of the surface that should stay bare. This is one first reaction at such a site, of a precursor, a fragment of one, an inhibitor, a co-reactant or a by-product. The second reactant is a small molecule that stands for one site of a surface, and its other groups only cap the bonds that would go on into the solid. It's free in the gas, so it lacks the solid's stiffness, crowding and neighbouring sites, and a cap that bends round and binds can set a value or a trend. Each molecule is taken as a monomer, though some dimerise, as many of Al's do. The entropies and rates are those of two free molecules, so they don't give a chance of sticking to a surface. The reaction was listed by rule, so the same pair may react faster in another way, and its molecules may never have been made. A complex may be held by a cap, and needn't be the lowest. Formulas show which atoms were joined at the start, and no multiple bonds.", "method": {"program": "PySCF 2.15.1, in Gaussian basis sets with density fitting. Elements beyond Kr have scalar-relativistic core potentials, and lighter ones no relativity.", "search": "The learned potential OrbMol-v2 searched each molecule's shapes, conformers and spins. It sought the path from random guesses with the bonds half made, and by drawing the free molecules together, and followed each saddle down on both sides. Isomers of one complex are taken to interconvert freely.", "structures": "The lowest few forms of each molecule and the lowest path's saddles were relaxed in ωB97X-D3(BJ), in def2-TZVP with def2-SVP on C and H. So were that path's intermediates, and the reactants' complex and the deepest one where the potential binds them by over 34 kJ/mol, in one whole spin. That functional also gave the harmonic vibrations (by finite differences), the dipoles, the Mayer bond orders and the Hirshfeld charges, whose free atoms are spherical, spin-restricted Hartree–Fock ones.", "energies": "Single points on those structures in def2-TZVPD, with no counterpoise correction. ωB97M-V is the main method, and each molecule has the spin that is lowest in it. Open shells are unrestricted, and so is a singlet saddle, pair's complex or molecule with a partly filled d shell, where ωB97X-D3(BJ) finds that lower. Those states were tested for stability only in that functional, from which the others start. The d⁰ molecules of Cr, Ru and Os were tested too, unless a doubt says otherwise, but are taken as open shells only where all four functionals prefer that by 8 kJ/mol or more, since exact exchange favours it. Other singlet molecules are restricted and untested. r²SCAN has no exact exchange, and usually puts barriers too low. Spin–orbit coupling is left out, but for the levels of free O, OH and halogen atoms, which are from separate first-order PBE0 runs in our DFT code.", "thermal_terms": "Ideal gases at 1 bar, of rigid rotors with unscaled harmonic vibrations, each in one conformer. The entropy of modes under about 100 cm⁻¹ is damped by Grimme's formula. All the methods share these terms.", "rates": "Transition-state theory from the free reactants over each saddle, with Eckart's tunnelling. That is in series with their meeting, as hard spheres 5 Å across, and with the products' parting, by detailed balance with such a meeting (or for a single product, with its falling apart at kT/h). They're forward rates, in the limit of high pressure, with any complex in a steady state. An error of 10 kJ/mol changes one eightfold at 300 °C. The shared entropies' error can be tenfold too, and isn't in the spread."}, "known_errors": ["Against measurements on small molecules, ωB97M-V missed three of our five marks. Its reaction enthalpies are off by 7 kJ/mol on average (8%) in 27 cases with no transition metal, which passed, and by 20 (24%) in 14 with one, which missed. Its 16 rates of abstraction are off threefold on average, which passed. Its 12 other rates are off twentyfold, and their changes between like cases by 106%, which missed. The worst are its only two of transition metals: Ti(NMe2)4 with NH3 is ten million times too slow, for no known reason, and Fe(CO)4 with H2, which changes spin, 20,000 times too fast. Its 20 activation energies are off by 7 kJ/mol (42%), which missed. In that order CCSD(T), which lacks that Ti case, is off by 6%, 16%, elevenfold, eightfold and 21%. Four more cases have no calculated rate. Nearly all the rates are of silanes and germanes, and none is of Mo, W, Ru, Rh or Ir, nor of an exchange between centres, a silylation, an addition to an oxo or a transfer of O.", "In 47 random cases with a rate, most of them small, a separate search from other random starts gave one over ten times higher in 1 (2%), by 300,000 times, and over ten times lower in 2.", "DFT refines only the potential's lowest saddle for a stage, unless that fails. ", "No site's model was checked against a measurement on a surface. So a small difference between two sites may be chance."], "molecules": {"Al(CH3CH(CH3)O)(CH3)2": {"spin": "singlet", "reacting_bonds": ["Al–O 1.70 Å, order 1.14"], "charges_e": ["Al +0.61"], "dipole_D": 0.99, "symmetry_number": 1}, "cyclo[CH2SiH2CH2SiH2]": {"spin": "singlet", "reacting_bonds": ["Si–C 1.89 Å, order 1.03"], "charges_e": ["Si +0.34"], "dipole_D": 0.4, "symmetry_number": 2}, "Al(CH2SiH2CH2SiH2OCH(CH3)2)(CH3)2": {"spin": "singlet", "reacting_bonds": ["Al–C 1.99 Å, order 0.90", "Si–O 1.70 Å, order 0.86"], "charges_e": ["Al +0.43", "Si +0.41"], "dipole_D": 4.27, "symmetry_number": 1}}, "the_parted_bond_in_the_product": "Al–O 1.98 Å, order 0.40", "reaction_enthalpy_at_298_K_kJ_mol": {"ωB97M-V": -129.3, "PW6B95-D3(BJ)": -124.6, "PBE0-D3(BJ)": -125.7, "r²SCAN-D4": -124.2, "range": "5.1 kJ/mol, 4% of their mean size", "signs": "agree"}, "of_which_zero_point_kJ_mol": 10.6, "reaction_entropy_at_298_K_J_mol_K": -208.3, "ωB97M-V_reaction_free_energy_at_1_bar_kJ_mol": {"100 °C": -51.9, "200 °C": -31.9, "300 °C": -12.2, "400 °C": 7.2}, "paths": [{"whole_spin": "singlet", "tries": 176, "path": "The lowest found. A lower one may exist.", "stages": [{"saddle_between": "the reactants' complex and the product, by descents on the potential, whose saddle is like this one", "imaginary_mode_cm-1": "159i", "enthalpy_over_the_free_reactants_at_298_K_kJ_mol": {"ωB97M-V": -9.6, "PW6B95-D3(BJ)": -13.5, "PBE0-D3(BJ)": -14.2, "r²SCAN-D4": -11.1, "range": "4.6 kJ/mol, 38% of their mean size", "signs": "agree"}, "of_which_zero_point_kJ_mol": 7.7, "entropy_at_298_K_J_mol_K": -214.2, "parting": ["Al–O 1.80 Å, order 0.67", "Si–C 2.09 Å, order 0.71"], "forming": ["Al–C 2.16 Å, order 0.50", "Si–O 1.89 Å, order 0.55"], "other_bonds_between_the_two": ["Al–H 2.08 Å, order 0.13"], "charge_on_the_first_reactants_atoms_e": 0.03, "structure_Å": "Al 0.00 0.00 0.00; C -0.07 -0.10 -1.95; H 0.78 0.42 -2.43; H -0.06 -1.14 -2.32; H -0.99 0.37 -2.34; C 0.19 1.72 0.92; H 0.12 1.61 2.02; H 1.16 2.19 0.69; H -0.60 2.43 0.61; C -3.13 0.19 0.82; H -2.75 0.73 1.69; H -2.85 0.75 -0.09; H -4.23 0.16 0.87; C -2.57 -1.22 0.77; H -2.85 -1.77 1.69; C -3.04 -2.01 -0.44; H -2.59 -3.02 -0.45; H -4.13 -2.11 -0.44; H -2.74 -1.50 -1.37; O -1.14 -1.15 0.78; C 1.42 -3.37 2.42; H 1.27 -4.44 2.63; H 1.57 -2.83 3.37; Si -0.01 -2.53 1.43; H -0.19 -3.45 0.27; H -1.10 -2.71 2.46; C 1.54 -1.28 0.79; H 1.86 -0.53 1.54; H 1.85 -0.94 -0.22; Si 2.62 -2.78 1.17; H 2.73 -3.65 -0.03; H 4.00 -2.38 1.58"}], "lowest_complexes_found": [{"what": "the reactants' complex", "enthalpy_over_the_free_reactants_at_298_K_kJ_mol": {"ωB97M-V": -28.1, "PW6B95-D3(BJ)": -34.3, "PBE0-D3(BJ)": -29.4, "r²SCAN-D4": -28.5, "range": "6.2 kJ/mol, 21% of their mean size", "signs": "agree"}, "entropy_at_298_K_J_mol_K": -189.7, "parting": ["Al–O 1.72 Å, order 0.99", "Si–C 1.87 Å, order 1.07"], "forming": ["Al–C 3.68 Å, order 0.00", "Si–O 3.03 Å, order 0.00"], "other_bonds_between_the_two": ["Al–H 1.98 Å, order 0.18"], "charge_on_the_first_reactants_atoms_e": -0.09}]}], "rates": {"°C": [100, 200, 300, 400], "log10_rate_constant_cm3_per_molecule_and_s": {"ωB97M-V": [-16.2, -16.2, -16.2, -16.2], "PW6B95-D3(BJ)": [-15.7, -15.8, -15.9, -15.9], "PBE0-D3(BJ)": [-15.6, -15.7, -15.8, -15.8], "r²SCAN-D4": [-16.0, -16.1, -16.1, -16.1], "range": [0.6, 0.5, 0.4, 0.4]}, "ωB97M-V_log10_chance_per_collision": [-6.7, -6.8, -6.8, -6.8], "ωB97M-V_limited_at_300_°C_by": "a saddle", "ωB97M-V_tunnelling_factor_at_the_highest_saddle": [1.0, 1.0, 1.0, 1.0]}, "doubts": ["Some of these results are doubtful; see the notes after them."], "notes_on_the_results": {"doubts": ["In the product the new group has bent back and binds the metal again (Al–O 1.98 Å, order 0.40), which lowers its enthalpy and entropy. A surface may not allow that, unless it's by a neighbouring group of the site itself.", "Its highest saddle lies below the free reactants in electronic energy, where transition-state theory overstates the rate. No barrier was sought on the way into the complex before it.", "In the product the parted bond is only 0.28 Å longer than it was, so some of it remains, as a bridge or as in a σ complex."]}, "run_times": ["search over shapes, conformers and spins, with the learned potential OrbMol-v2, 2 runs (12 to 20 atoms): 24 to 70 s each on 4 vCPUs (AMD EPYC).", "ωB97X-D3(BJ) relaxations and vibrations, and single points in four functionals, in PySCF (20 atoms): 726 s on 8 vCPUs (AMD EPYC).", "ωB97X-D3(BJ) relaxations and vibrations, and single points in four functionals, in PySCF (12 atoms): 348 s on 4 vCPUs (AMD EPYC).", "search over shapes, conformers and spins, with the learned potential OrbMol-v2 (32 atoms): 201 s on 16 vCPUs (AMD EPYC).", "ωB97X-D3(BJ) relaxations and vibrations, and single points in four functionals, in PySCF (32 atoms): 3,304 s on 16 vCPUs (AMD EPYC).", "search for a reaction's path, with the learned potential OrbMol-v2, 2 runs (32 atoms): 1,035 to 1,764 s each on 16 vCPUs (AMD EPYC, Intel Xeon).", "ωB97X-D3(BJ) saddle search and vibrations, and single points in four functionals, in PySCF (32 atoms): 2,531 s on 16 vCPUs (AMD EPYC).", "ωB97X-D3(BJ) relaxation of a complex, its vibrations, and single points in four functionals, in PySCF (32 atoms): 3,982 s on 16 vCPUs (AMD EPYC)."]}